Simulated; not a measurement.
{"reaction": "HfCl4 + AlI3 → HfCl3I + AlClI2", "what": "Exchange of ligands in the gas: Cl on Hf changes places with I on the Al of AlI3.", "about": "One reaction of two uncharged molecules in the gas. The first is a precursor for atomic layer or chemical vapour deposition, a fragment of one or the product of its earlier exchanges, and the other a co-reactant, etchant, by-product or radical that it may meet. Such reactions run where doses overlap, and are only analogues of those on a surface. The reaction was listed by rule, so the same pair may react faster in another way, and its molecules may never have been made. Each is taken as a monomer, though some, such as BH3 and many of Al's, dimerise. Formulas show which atoms are joined, and no multiple bonds.", "method": {"program": "PySCF 2.15.1, in Gaussian basis sets with density fitting. Elements beyond Kr have scalar-relativistic core potentials, and lighter ones no relativity.", "search": "The learned potential OrbMol-v2 searched each molecule's shapes, conformers and spins. It sought the path from random guesses with the bonds half made, and by drawing the free molecules together, and followed each saddle down on both sides. Isomers of one complex are taken to interconvert freely.", "structures": "The lowest few forms of each molecule and the lowest path's saddles were relaxed in ωB97X-D3(BJ), in def2-TZVP with def2-SVP on C and H. So were that path's intermediates, and the reactants' complex and the deepest one where the potential binds them by over 34 kJ/mol, in one whole spin. That functional also gave the harmonic vibrations (by finite differences), the dipoles, the Mayer bond orders and the Hirshfeld charges, whose free atoms are spherical, spin-restricted Hartree–Fock ones.", "energies": "Single points on those structures in def2-TZVPD, with no counterpoise correction. ωB97M-V is the main method, and each molecule has the spin that is lowest in it. Open shells are unrestricted, and so is a singlet saddle, pair's complex or molecule with a partly filled d shell, where ωB97X-D3(BJ) finds that lower. Those states were tested for stability only in that functional, from which the others start. The d⁰ molecules of Cr, Ru and Os were tested too, unless a doubt says otherwise, but are taken as open shells only where all four functionals prefer that by 8 kJ/mol or more, since exact exchange favours it. Other singlet molecules are restricted and untested. r²SCAN has no exact exchange, and usually puts barriers too low. Spin–orbit coupling is left out, but for the levels of free O, OH and halogen atoms, which are from separate first-order PBE0 runs in our DFT code.", "CCSD(T)": "On restricted Hartree–Fock orbitals with a frozen core, in def2-TZVPP, plus MP2's change on going to def2-QZVPP. It isn't extrapolated to a complete basis. Transition metals' outer s and p shells, and the d shells of Ga to Br and In to I, are correlated in these valence bases with no counterpoise correction, which overbinds their saddles and complexes (by up to 26 kJ/mol, or 39%, in a few tests in MP2).", "thermal_terms": "Ideal gases at 1 bar, of rigid rotors with unscaled harmonic vibrations, each in one conformer. The entropy of modes under about 100 cm⁻¹ is damped by Grimme's formula. All the methods share these terms.", "rates": "Transition-state theory from the free reactants over each saddle, with Eckart's tunnelling. That is in series with their meeting, as hard spheres 5 Å across, and with the products' parting, by detailed balance with such a meeting (or for a single product, with its falling apart at kT/h). They're forward rates, in the limit of high pressure, with any complex in a steady state. An error of 10 kJ/mol changes one eightfold at 300 °C. The shared entropies' error can be tenfold too, and isn't in the spread."}, "known_errors": ["Against measurements on small molecules, ωB97M-V missed three of our five marks. Its reaction enthalpies are off by 7 kJ/mol on average (8%) in 27 cases with no transition metal, which passed, and by 20 (24%) in 14 with one, which missed. Its 16 rates of abstraction are off threefold on average, which passed. Its 12 other rates are off twentyfold, and their changes between like cases by 106%, which missed. The worst are its only two of transition metals: Ti(NMe2)4 with NH3 is ten million times too slow, for no known reason, and Fe(CO)4 with H2, which changes spin, 20,000 times too fast. Its 20 activation energies are off by 7 kJ/mol (42%), which missed. In that order CCSD(T), which lacks that Ti case, is off by 6%, 16%, elevenfold, eightfold and 21%. Four more cases have no calculated rate. Nearly all the rates are of silanes and germanes, and none is of Mo, W, Ru, Rh or Ir, nor of an exchange between centres, a silylation, an addition to an oxo or a transfer of O.", "In 47 random cases with a rate, most of them small, a separate search from other random starts gave one over ten times higher in 1 (2%), by 300,000 times, and over ten times lower in 2.", "DFT refines only the potential's lowest saddle for a stage, unless that fails. "], "molecules": {"HfCl4": {"spin": "singlet", "reacting_bonds": ["Hf–Cl 2.31 Å, order 1.17"], "charges_e": ["Hf +0.66"], "dipole_D": 0.0, "symmetry_number": 12}, "AlI3": {"spin": "singlet", "reacting_bonds": ["Al–I 2.43 Å, order 1.29"], "charges_e": ["Al +0.35"], "dipole_D": 0.01, "symmetry_number": 6}, "HfCl3I": {"spin": "singlet", "reacting_bonds": ["Hf–I 2.65 Å, order 1.21"], "charges_e": ["Hf +0.59"], "dipole_D": 0.43, "symmetry_number": 3}, "AlClI2": {"spin": "singlet", "reacting_bonds": ["Al–Cl 2.07 Å, order 1.26"], "charges_e": ["Al +0.41"], "dipole_D": 0.55, "symmetry_number": 2}}, "reaction_enthalpy_at_298_K_kJ_mol": {"ωB97M-V": 6.5, "PW6B95-D3(BJ)": 6.3, "PBE0-D3(BJ)": 7.5, "r²SCAN-D4": 5.9, "CCSD(T)": 4.4, "range": "3.1 kJ/mol, of values near zero", "signs": "agree"}, "of_which_zero_point_kJ_mol": 0.2, "reaction_entropy_at_298_K_J_mol_K": 20.0, "ωB97M-V_reaction_free_energy_at_1_bar_kJ_mol": {"100 °C": -0.9, "200 °C": -2.9, "300 °C": -4.8, "400 °C": -6.8}, "paths": [{"whole_spin": "singlet", "tries": 64, "path": "The lowest found. A lower one may exist.", "stages": [{"no_barrier": "On the potential the free reactants can fall together into an intermediate with both the old and the new bonds with no barrier. ωB97X-D3(BJ) single points at 26 places on that approach, from +1 to -119 kJ/mol over those molecules in their lowest spins, show none over 4 kJ/mol, though one between two of them wouldn't show, and that functional and basis tend to bind more than ωB97M-V does."}, {"no_barrier": "On the potential the free products can fall together into an intermediate with both the old and the new bonds with no barrier. ωB97X-D3(BJ) single points at 20 places on that approach, from +1 to -117 kJ/mol over those molecules in their lowest spins, show none over 4 kJ/mol, though one between two of them wouldn't show, and that functional and basis tend to bind more than ωB97M-V does."}], "lowest_complexes_found": [{"what": "the products' complex", "enthalpy_over_the_free_reactants_at_298_K_kJ_mol": {"ωB97M-V": -83.7, "PW6B95-D3(BJ)": -96.3, "PBE0-D3(BJ)": -83.4, "r²SCAN-D4": -71.9, "range": "24.4 kJ/mol, 29% of their mean size", "signs": "agree"}, "entropy_at_298_K_J_mol_K": -177.2, "parting": ["Hf–Cl 2.69 Å, order 0.42", "Al–I 4.87 Å, order 0.00"], "forming": ["Hf–I 2.66 Å, order 1.25", "Al–Cl 2.18 Å, order 0.88"], "other_bonds_between_the_two": ["Hf–I 3.01 Å, order 0.50", "Cl–Al 2.19 Å, order 0.88"], "charge_on_the_first_reactants_atoms_e": -0.08}, {"what": "an intermediate with both the old and the new bonds", "enthalpy_over_the_free_reactants_at_298_K_kJ_mol": {"ωB97M-V": -70.0, "PW6B95-D3(BJ)": -75.7, "PBE0-D3(BJ)": -73.0, "r²SCAN-D4": -61.7, "range": "14.0 kJ/mol, 20% of their mean size", "signs": "agree"}, "entropy_at_298_K_J_mol_K": -159.0, "parting": ["Hf–Cl 2.61 Å, order 0.51", "Al–I 2.60 Å, order 0.69"], "forming": ["Hf–I 2.84 Å, order 0.72", "Al–Cl 2.22 Å, order 0.77"], "charge_on_the_first_reactants_atoms_e": -0.02}]}], "rates": {"no_saddle": "The methods enter only by the reaction's free energy, so their agreement says nothing of the rate's error.", "°C": [100, 200, 300, 400], "log10_rate_constant_cm3_per_molecule_and_s": {"ωB97M-V": [-10.0, -9.9, -9.8, -9.8], "PW6B95-D3(BJ)": [-10.0, -9.9, -9.8, -9.8], "PBE0-D3(BJ)": [-10.1, -9.9, -9.9, -9.8], "r²SCAN-D4": [-10.0, -9.9, -9.8, -9.8], "CCSD(T)": [-9.9, -9.8, -9.8, -9.7], "range": [0.2, 0.1, 0.1, 0.1]}, "ωB97M-V_log10_chance_per_collision": [-0.2, -0.2, -0.1, -0.1], "ωB97M-V_limited_at_300_°C_by": "the reactants' meeting, so this is only a ceiling, and the need to line up can make the real rate far lower"}, "run_times": ["search over shapes, conformers and spins, with the learned potential OrbMol-v2, 4 runs (4 to 5 atoms): 13 to 17 s each on 4 vCPUs (AMD EPYC, Intel Xeon).", "ωB97X-D3(BJ) relaxations and vibrations, and single points in four functionals, in PySCF, 4 runs (4 to 5 atoms): 91 to 230 s each on 8 vCPUs (AMD EPYC).", "search for a reaction's path, with the learned potential OrbMol-v2 (9 atoms): 148 s on 16 vCPUs (AMD EPYC).", "ωB97X-D3(BJ) single points along a path, in PySCF, 2 runs (9 atoms): 670 to 913 s each on 16 vCPUs (AMD EPYC, Intel Xeon).", "ωB97X-D3(BJ) relaxation of a complex, its vibrations, and single points in four functionals, in PySCF, 2 runs (9 atoms): 1,284 to 1,516 s each on 16 vCPUs (AMD EPYC, Intel Xeon).", "CCSD(T) in a triple-zeta basis, and MP2 in that and a quadruple-zeta one, in PySCF, 4 runs (4 to 5 atoms): 207 to 703 s each on 8 vCPUs (AMD EPYC)."]}